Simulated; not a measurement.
{"formula": "Y7Ru2Se2", "space_group": "Imm2", "property": "magnetic ground state among collinear orders", "method": {"name": "r²SCAN", "program": "dft", "known_error": "On metals with no moment on V to Ni or in an f shell in our tests, it told rightly whether a magnet has a net moment or is an antiferromagnet in 4 of 7, gave moments to 7 of 18 that have no magnetic order, and made weak magnets' moments several times too large. Its competing phases and elements may have used any of our builds. Put on one zero, their energies agreed within 0.13 meV per atom in nine of ten, but about one magnetic run in fifty ended in another state."}, "notes": ["The moments are spins alone, and a site's is that within a sphere whose radius is about 0.4 of its atom's shortest bond.", "A label such as Y1 counts that element's sites, in the structure's order."], "caution": "Some of these results are doubtful; see the notes after them.", "structure": {"cell": {"a": 3.908, "b": 15.292, "c": 9.2}, "sites": [["Y", "2a", 0, 0, 0], ["Y", "4d", 0, 0.1248, 0.411], ["Y", "4d", 0, 0.316, 0.6214], ["Y", "4d", 0, 0.3587, 0.2542], ["Ru", "4d", 0, 0.2409, 0.9259], ["Se", "2a", 0, 0, 0.6591], ["Se", "2b", 0, 0.5, 0.7544]], "relaxed_in": "r²SCAN", "starting_structure": "a guess, made by putting other elements into another crystal's structure, and relaxing or resizing it with learned potentials"}, "values": {"magnetic_order": "ferromagnetic", "kind_of_order_is_decided_in_this_method": true, "net_moment_μB_per_formula_unit": 1.06, "magnetisation_T": 0.045, "site_moments_μB": {"Y1": 0.09, "Y2": 0.06, "Y3": 0.04}, "spin_polarisation_at_fermi_level_percent": -35, "list_of_orders": [{"order": "parallel spins", "energy_meV_per_magnetic_atom": 0}, {"order": "no moments", "energy_meV_per_magnetic_atom": 14.0}]}, "ground_state": {"method": "r²SCAN", "program": "dft", "energy_above_hull_meV_per_atom": 24}, "notes_on_the_results": {"notes": ["By their coarse meshes of k-points, the list's energies can be several meV off.", "The polarisation is averaged over about 0.1 eV, and is negative since it favours the minority spin.", "The pairs that Se bridges at over 140° are Y–Se–Y at 5.75 Å (140°). DFT often gives a metal weak moments that the real one lacks, so this one's may not be real.", "This is the lowest state found from seven collinear starts. The list's distances and energies, per magnetic atom, are from rougher runs with fewer k-points, on the structure relaxed from parallel spins. With the full k-points, and relaxed only where that promised a gain, the best other state lies 14.4 meV per magnetic atom higher. Most of the moment lies outside the spheres of the atoms that count as magnetic, so these energies aren't couplings between those atoms' spins. The atoms that count as magnetic here are 3/7 of the Y."]}}